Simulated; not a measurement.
{"formula": "GeSb4S7", "space_group": "P2_1/m", "property": "Bader charges", "method": {"name": "r²SCAN+rVV10, with Bader's analysis of the density", "program": "our DFT code", "known_error": "In our tests on over 100 crystals, our DFT code's and VASP's mean charges of an element differed by 0.01 e in the median, and by about 0.3 e at most, in perchlorates, where our DFT code's match a calculation with all the electrons."}, "notes": ["Sites are numbered by element in the order of the structure's list, and are given only where an element's atoms differ by 0.05 e or more.", "A Bader charge is not an oxidation state: in a salt it's usually smaller, and in an alloy it also counts how the atoms share the space.", "Our own script averages the atoms' charges, and gives any maximum of the density on a bond between two like atoms of a non-metal or metalloid to those atoms.", "The values leave out spin–orbit coupling.", "The remaining notes are on the crystal's structure and ground state.", "The gap in r²SCAN+rVV10 is typically 20 to 30% too narrow, by our tests."], "caution": "The crystal's structure or ground state is in some doubt; see the notes after the results.", "values": {"mean_charges_e": {"Ge": 0.91, "Sb": 1.26, "S": -0.85}, "charges_of_unlike_sites_e": {"Sb1": 1.28, "Sb2": 1.2, "Sb3": 1.27, "Sb4": 1.29, "S1": -0.85, "S2": -0.84, "S3": -0.92, "S4": -0.88, "S5": -0.83, "S6": -0.81, "S7": -0.83}, "mean_basin_volumes_Å3": {"Ge": 18.9, "Sb": 21.9, "S": 26.5}}, "structure": {"cell": {"a": 11.343, "b": 3.814, "c": 13.97, "beta": 104.97}, "sites": [["Ge", "2e", 0.1377, 0.25, 0.2924], ["Sb", "2e", 0.4245, 0.25, 0.8759], ["Sb", "2e", 0.555, 0.25, 0.613], ["Sb", "2e", 0.8378, 0.25, 0.0272], ["Sb", "2e", 0.8479, 0.25, 0.4515], ["S", "2e", 0.0099, 0.25, 0.6088], ["S", "2e", 0.026, 0.25, 0.8923], ["S", "2e", 0.261, 0.25, 0.4617], ["S", "2e", 0.3926, 0.25, 0.0434], ["S", "2e", 0.5409, 0.25, 0.3172], ["S", "2e", 0.7386, 0.25, 0.7524], ["S", "2e", 0.7467, 0.25, 0.1744]], "relaxed_in": "r²SCAN+rVV10", "starting_structure": "a guess, made by putting other elements into another crystal's structure, and relaxing or resizing it with learned potentials"}, "ground_state": {"method": "r²SCAN+rVV10", "program": "our DFT code", "energy_above_hull_meV_per_atom": 25, "magnetic_order": "none"}, "notes_on_the_results": {"notes": ["The remaining notes are on the crystal's structure and ground state.", "Learned potentials relaxed some other structures of this formula and put them higher, and DFT didn't calculate them, so one may still be lower."]}, "run_times": {"this_property": ["Our DFT code, r²SCAN+rVV10 single point with Bader charges (24 atoms, 72 k-points): 28 s on 16 vCPUs (AMD EPYC)."]}}